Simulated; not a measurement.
{"series": "The ideal strength of hexagonal-diamond crystals in shear on (0 0 0 1) along [1 -1 0 0]", "what_changes": "the crystal", "about": "These values are gathered from the members' own records, and the series may have further members that aren't given here. A pair of members is compared in the methods that have both. The methods disagree on it if two put it in opposite orders, each by more than any stated margin, and it's otherwise too close to tell if one is within that margin. Signs are counted likewise. A percentage is null where the mean size is within the margin. Agreement between methods doesn't show that they're right.", "quantities": [{"quantity": "the peak stress, in GPa", "methods_and_checks": ["The ideal strength is the first peak of the true stress against the engineering strain, along a path that keeps the cell's periodicity and the symmetry that the load leaves. It is an upper bound for a crystal with no defects, and real ones usually fail far below it. Each functional followed its own path in VASP 6.6.1 (a patched build), but any value of HSE06's is an estimate from a single point. On the cases calculated so far, the main method missed its check against published measurements, most of them taken from abstracts or at second hand: a crystal's lowest limit in shear differed from the stress at an indenter's first pop-in by 38% (1.9 GPa) at the median of 22 crystals, and was the higher in 12, and the order was right in 83% of the pairs whose measurements differ by over 30%."], "members": [{"member": "hexagonal-diamond Si", "r2SCAN": 10.3, "PBEsol": 7.7, "RPBE": 8.7, "HSE06": 11.0}, {"member": "hexagonal-diamond Ge", "r2SCAN": 7.3, "PBEsol": 5.64, "RPBE": 5.58, "HSE06": 7.97}], "agreement": {"margin": 0.2, "all methods": {"on_each_member's_sign": {"agree": 2, "disagree": 0}, "on_each_pair's_order": {"agree": 1, "disagree": 0}}, "PBEsol against r2SCAN": {"on_each_member's_sign": {"agree": 2, "disagree": 0}, "on_each_pair's_order": {"agree": 1, "disagree": 0}, "mean_difference": -2.13, "mean_absolute_difference_as_percent_of_the_mean_size": 24.2, "mean_absolute_difference_in_changes_between_members_as_percent_of_their_mean_size": 31.3}, "RPBE against r2SCAN": {"on_each_member's_sign": {"agree": 2, "disagree": 0}, "on_each_pair's_order": {"agree": 1, "disagree": 0}, "mean_difference": -1.66, "mean_absolute_difference_as_percent_of_the_mean_size": 18.9, "mean_absolute_difference_in_changes_between_members_as_percent_of_their_mean_size": 4.0}, "HSE06 against r2SCAN": {"on_each_member's_sign": {"agree": 2, "disagree": 0}, "on_each_pair's_order": {"agree": 1, "disagree": 0}, "mean_difference": 0.685, "mean_absolute_difference_as_percent_of_the_mean_size": 7.8, "mean_absolute_difference_in_changes_between_members_as_percent_of_their_mean_size": 1.0}}}, {"quantity": "the strain at the peak, in per cent", "methods_and_checks": ["The ideal strength is the first peak of the true stress against the engineering strain, along a path that keeps the cell's periodicity and the symmetry that the load leaves. It is an upper bound for a crystal with no defects, and real ones usually fail far below it. Each functional followed its own path in VASP 6.6.1 (a patched build), but any value of HSE06's is an estimate from a single point. On the cases calculated so far, the main method missed its check against published measurements, most of them taken from abstracts or at second hand: a crystal's lowest limit in shear differed from the stress at an indenter's first pop-in by 38% (1.9 GPa) at the median of 22 crystals, and was the higher in 12, and the order was right in 83% of the pairs whose measurements differ by over 30%."], "members": [{"member": "hexagonal-diamond Si", "r2SCAN": 28.0, "PBEsol": 24.5, "RPBE": 24.5}, {"member": "hexagonal-diamond Ge", "r2SCAN": 26.3, "PBEsol": 23.1, "RPBE": 24.5}], "agreement": {"margin": 2.0, "all methods": {"on_each_member's_sign": {"agree": 2, "disagree": 0}, "on_each_pair's_order": {"agree": 0, "disagree": 0, "too_close_to_tell": 1}}, "PBEsol against r2SCAN": {"on_each_member's_sign": {"agree": 2, "disagree": 0}, "on_each_pair's_order": {"agree": 0, "disagree": 0, "too_close_to_tell": 1}, "mean_difference": -3.35, "mean_absolute_difference_as_percent_of_the_mean_size": 12.3, "mean_absolute_difference_in_changes_between_members_as_percent_of_their_mean_size": null}, "RPBE against r2SCAN": {"on_each_member's_sign": {"agree": 2, "disagree": 0}, "on_each_pair's_order": {"agree": 0, "disagree": 0, "too_close_to_tell": 1}, "mean_difference": -2.65, "mean_absolute_difference_as_percent_of_the_mean_size": 9.8, "mean_absolute_difference_in_changes_between_members_as_percent_of_their_mean_size": null}}}]}